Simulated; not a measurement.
{"reaction": "AlH(CH3)2 + SiCl2 → Al(SiHCl2)(CH3)2", "what": "Insertion in the gas: SiCl2 inserts into the Al–H bond.", "about": "One reaction of two uncharged molecules in the gas. The first is a precursor for atomic layer or chemical vapour deposition, a fragment of one or the product of its earlier exchanges, and the other a co-reactant, etchant, by-product or radical that it may meet. Such reactions run where doses overlap, and are only analogues of those on a surface. The reaction was listed by rule, so the same pair may react faster in another way, and its molecules may never have been made. Each is taken as a monomer, though some, such as BH3 and many of Al's, dimerise. Formulas show which atoms are joined, and no multiple bonds.", "method": {"program": "PySCF 2.15.1, in Gaussian basis sets with density fitting. Elements beyond Kr have scalar-relativistic core potentials, and lighter ones no relativity.", "search": "The learned potential OrbMol-v2 searched each molecule's shapes, conformers and spins. It sought the path from random guesses with the bonds half made, and by drawing the free molecules together, and followed each saddle down on both sides. Isomers of one complex are taken to interconvert freely.", "structures": "The lowest few forms of each molecule and the lowest path's saddles were relaxed in ωB97X-D3(BJ), in def2-TZVP with def2-SVP on C and H. So were that path's intermediates, and the reactants' complex and the deepest one where the potential binds them by over 34 kJ/mol, in one whole spin. That functional also gave the harmonic vibrations (by finite differences), the dipoles, the Mayer bond orders and the Hirshfeld charges, whose free atoms are spherical, spin-restricted Hartree–Fock ones.", "energies": "Single points on those structures in def2-TZVPD, with no counterpoise correction. ωB97M-V is the main method, and each molecule has the spin that is lowest in it. Open shells are unrestricted, and so is a singlet saddle, pair's complex or molecule with a partly filled d shell, where ωB97X-D3(BJ) finds that lower. Those states were tested for stability only in that functional, from which the others start. The d⁰ molecules of Cr, Ru and Os were tested too, unless a doubt says otherwise, but are taken as open shells only where all four functionals prefer that by 8 kJ/mol or more, since exact exchange favours it. Other singlet molecules are restricted and untested. r²SCAN has no exact exchange, and usually puts barriers too low. Spin–orbit coupling is left out, but for the levels of free O, OH and halogen atoms, which are from separate first-order PBE0 runs in our DFT code.", "CCSD(T)": "On restricted Hartree–Fock orbitals with a frozen core, in def2-TZVPP, plus MP2's change on going to def2-QZVPP. It isn't extrapolated to a complete basis. Transition metals' outer s and p shells, and the d shells of Ga to Br and In to I, are correlated in these valence bases with no counterpoise correction, which overbinds their saddles and complexes (by up to 26 kJ/mol, or 39%, in a few tests in MP2).", "thermal_terms": "Ideal gases at 1 bar, of rigid rotors with unscaled harmonic vibrations, each in one conformer. The entropy of modes under about 100 cm⁻¹ is damped by Grimme's formula. All the methods share these terms.", "rates": "Transition-state theory from the free reactants over each saddle, with Eckart's tunnelling. That is in series with their meeting, as hard spheres 5 Å across, and with the products' parting, by detailed balance with such a meeting (or for a single product, with its falling apart at kT/h). They're forward rates, in the limit of high pressure, with any complex in a steady state. An error of 10 kJ/mol changes one eightfold at 300 °C. The shared entropies' error can be tenfold too, and isn't in the spread."}, "known_errors": ["Against measurements on small molecules, ωB97M-V missed three of our five marks. Its reaction enthalpies are off by 7 kJ/mol on average (8%) in 27 cases with no transition metal, which passed, and by 20 (24%) in 14 with one, which missed. Its 16 rates of abstraction are off threefold on average, which passed. Its 12 other rates are off twentyfold, and their changes between like cases by 106%, which missed. The worst are its only two of transition metals: Ti(NMe2)4 with NH3 is ten million times too slow, for no known reason, and Fe(CO)4 with H2, which changes spin, 20,000 times too fast. Its 20 activation energies are off by 7 kJ/mol (42%), which missed. In that order CCSD(T), which lacks that Ti case, is off by 6%, 16%, elevenfold, eightfold and 21%. Four more cases have no calculated rate. Nearly all the rates are of silanes and germanes, and none is of Mo, W, Ru, Rh or Ir, nor of an exchange between centres, a silylation, an addition to an oxo or a transfer of O.", "In 47 random cases with a rate, most of them small, a separate search from other random starts gave one over ten times higher in 1 (2%), by 300,000 times, and over ten times lower in 2.", "DFT refines only the potential's lowest saddle for a stage, unless that fails. "], "molecules": {"AlH(CH3)2": {"spin": "singlet", "reacting_bonds": ["Al–H 1.59 Å, order 0.94"], "charges_e": ["Al +0.55"], "dipole_D": 0.75, "symmetry_number": 2}, "SiCl2": {"spin": "singlet", "dipole_D": 0.89, "symmetry_number": 2}, "Al(SiHCl2)(CH3)2": {"spin": "singlet", "reacting_bonds": ["Al–Si 2.44 Å, order 0.80", "Si–H 1.48 Å, order 0.94"], "charges_e": ["Al +0.51", "Si +0.18"], "dipole_D": 3.07, "symmetry_number": 1}}, "the_parted_bond_in_the_product": "Al–H 3.48 Å, order 0.00", "reaction_enthalpy_at_298_K_kJ_mol": {"ωB97M-V": -130.3, "PW6B95-D3(BJ)": -142.8, "PBE0-D3(BJ)": -160.1, "r²SCAN-D4": -157.4, "CCSD(T)": -144.0, "range": "29.8 kJ/mol, 20% of their mean size", "signs": "agree"}, "of_which_zero_point_kJ_mol": 10.3, "reaction_entropy_at_298_K_J_mol_K": -148.4, "ωB97M-V_reaction_free_energy_at_1_bar_kJ_mol": {"100 °C": -74.0, "200 °C": -57.8, "300 °C": -41.6, "400 °C": -25.4}, "paths": [{"whole_spin": "singlet", "tries": 192, "path": "The lowest that one search found. A lower one may exist.", "another_search": "Those tries were in two searches, and the other's path is 1.1 powers of ten slower at 300 °C in ωB97M-V.", "stages": [{"no_barrier": "On the potential the free reactants can fall together into the product with no barrier. ωB97X-D3(BJ) single points at 26 places on that approach, from +1 to -176 kJ/mol over those molecules in their lowest spins, show none over 4 kJ/mol, though one between two of them wouldn't show, and that functional and basis tend to bind more than ωB97M-V does."}], "lowest_complexes_found": [{"what": "an intermediate with both the old and the new bonds, off the path that was found", "enthalpy_over_the_free_reactants_at_298_K_kJ_mol": {"ωB97M-V": -123.1, "PW6B95-D3(BJ)": -133.6, "PBE0-D3(BJ)": -138.6, "r²SCAN-D4": -137.7, "range": "15.5 kJ/mol, 12% of their mean size", "signs": "agree"}, "entropy_at_298_K_J_mol_K": -168.4, "parting": ["Al–H 1.79 Å, order 0.35"], "forming": ["Al–Si 2.90 Å, order 0.19", "Si–H 1.65 Å, order 0.58"], "other_bonds_between_the_two": ["Al–Cl 2.27 Å, order 0.65"], "charge_on_the_first_reactants_atoms_e": 0.04}, {"what": "the reactants' complex", "enthalpy_over_the_free_reactants_at_298_K_kJ_mol": {"ωB97M-V": -71.2, "PW6B95-D3(BJ)": -78.5, "PBE0-D3(BJ)": -83.7, "r²SCAN-D4": -80.3, "range": "12.5 kJ/mol, 16% of their mean size", "signs": "agree"}, "entropy_at_298_K_J_mol_K": -180.6, "parting": ["Al–H 1.58 Å, order 0.96"], "forming": ["Al–Si 2.98 Å, order 0.09", "Si–H 3.95 Å, order 0.00"], "other_bonds_between_the_two": ["Al–Cl 2.21 Å, order 0.75", "C–Si 2.01 Å, order 0.86"], "charge_on_the_first_reactants_atoms_e": 0.09}]}], "rates": {"caution": "Some of these results are doubtful; see the notes after them.", "no_saddle": "The methods enter only by the reaction's free energy, so their agreement says nothing of the rate's error.", "°C": [100, 200, 300, 400], "log10_rate_constant_cm3_per_molecule_and_s": {"hard spheres": [-9.4, -9.4, -9.3, -9.3]}, "ωB97M-V_log10_chance_per_collision": [0.0, 0.0, 0.0, 0.0], "ωB97M-V_limited_at_300_°C_by": "the reactants' meeting, so this is only a ceiling, and the need to line up can make the real rate far lower", "notes_on_the_results": {"caution": ["The other search's path has a saddle, whose enthalpy in ωB97M-V is -49 kJ/mol over the free reactants, and gives a log10 rate constant of -10.4 at 300 °C. The path here may go through as narrow a pass, whose entropy its ceiling leaves out, so the real rate may be as low as that."]}}, "doubts": ["A single product has to lose its energy in collisions, so at a reactor's low pressure the rate can be far lower, or the product may fall apart in another way.", "Some of these results are doubtful; see the notes after them."], "notes_on_the_results": {"doubts": ["The other search's path has a saddle, whose enthalpy in ωB97M-V is -49 kJ/mol over the free reactants, and gives a log10 rate constant of -10.4 at 300 °C. The path here may go through as narrow a pass, whose entropy its ceiling leaves out, so the real rate may be as low as that."]}, "run_times": ["search over shapes, conformers and spins, with the learned potential OrbMol-v2, 3 runs (3 to 13 atoms): 10 to 21 s each on 4 vCPUs (AMD EPYC, Intel Xeon).", "ωB97X-D3(BJ) relaxations and vibrations, and single points in four functionals, in PySCF, 2 runs (3 to 10 atoms): 74 to 106 s each on 4 vCPUs (AMD EPYC).", "ωB97X-D3(BJ) relaxations and vibrations, and single points in four functionals, in PySCF (13 atoms): 466 s on 8 vCPUs (AMD EPYC).", "search for a reaction's path, with the learned potential OrbMol-v2, 2 runs (13 atoms): 231 to 451 s each on 16 vCPUs (AMD EPYC).", "ωB97X-D3(BJ) single points along a path, in PySCF, 2 runs (13 atoms): 128 to 208 s each on 8 vCPUs (AMD EPYC, Intel Xeon).", "ωB97X-D3(BJ) saddle search and vibrations, and single points in four functionals, in PySCF (13 atoms): 946 s on 8 vCPUs (Intel Xeon).", "ωB97X-D3(BJ) relaxation of a complex, its vibrations, and single points in four functionals, in PySCF, 2 runs (13 atoms): 379 to 631 s each on 8 vCPUs (AMD EPYC, Intel Xeon).", "CCSD(T) in a triple-zeta basis, and MP2 in that and a quadruple-zeta one, in PySCF, 2 runs (13 atoms): 698 to 904 s each on 16 vCPUs (AMD EPYC).", "CCSD(T) in a triple-zeta basis, and MP2 in that and a quadruple-zeta one, in PySCF, 2 runs (3 to 10 atoms): 32 to 158 s each on 4 vCPUs (AMD EPYC)."]}